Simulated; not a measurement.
{"property": "capture of carriers at a defect's level", "host": "bixbyite In₂O₃", "formula": "In2O3", "space_group": "Ia-3", "defect": "Na on a site of In", "symbol": "Na_In", "level": "(0/-1)", "method": "Every value is calculated by DFT, and not measured, in a plane-wave PAW program. The cell has 160 sites, on r²SCAN's lattice. Each charge's start came from a search of many sites, shapes and spins in r²SCAN and HSE06. HSE06 relaxed those starts. To find two states that a downhill path joins, one charge's structure is then given the other charge and relaxed. There is no spin–orbit coupling, dispersion term, vibrational entropy or narrowing of the gap by vibrations.", "no_result_in_HSE06": "When the lowest Na_In(0) was given an electron, a carrier stayed spread over the cell as it relaxed. When the lowest Na_In(-1) was given a hole, it relaxed to a state 2.14 eV above the lowest Na_In(0), which lies on site 2 of In's 2 kinds (6 O at a mean 2.19 Å in the crystal). No two localised states with their level in the gap were obtained. So it has no curves, which doesn't show that the real defect lacks this level.", "run_times": ["HSE06 relaxation and search for lower electronic states in the DFT code, 4 runs (160 atoms): 22 to 90 s each on one H100."]}